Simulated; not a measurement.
{"material": "Pm-3m TbZn(100) on I4/mmm Ca₄P₂O(001)", "family": "metals on semiconductors and insulators", "design": {"substrate": "Ca4P2O", "film": "TbZn", "fit": 1}, "method": "One abrupt interface between two stoichiometric slabs in vacuum, at 0 K, with the film strained to the substrate. Indices are on the axes of each space group's standard setting. Each crystal was relaxed beforehand in r²SCAN+rVV10 in VASP. The learned potential PET-MAD ranked its faces and endings, and with D3 chose the arrangement, and but for magnetic metals and some other magnets set the film's thinning and inner displacements and each slab's far face, which DFT holds as they are. r²SCAN+rVV10 in our DFT code (PAW, 480 eV, dipole correction) relaxed up to 6 Å on each side of the interface, and the same atoms of each slab alone, for up to three pairs of endings. The values are those of the pair with the highest work of separation less the cost of its two cuts, which is the potential's less what the bare slabs gain in DFT. Band edges are those of the unstrained bulk crystals in HSE06, plus any spin–orbit shift from r²SCAN in VASP, lined up by the atoms' potentials in each slab's middle, and followed to the interface along any field there.", "check_against_measurements": {"summary": "The barriers were compared with published measurements on 249 pairs, whatever face was measured and with a pair's two barriers related by its measured gap, and were 0.45 eV off for electrons and 0.53 for holes (root mean square), with the largest misses on wide gaps. Their differences between two substrates under one metal beat predicting none, though for electrons only narrowly without the gaps of over 5 eV, but those between two metals on one substrate didn't: they were 0.44 eV off against 0.38, though 70% of those measured at 0.2 eV or more had the right sign. The works were compared with those of 62 pairs, mostly from liquid drops on ceramics or glass and then raised by 28% (the median by which the solid metals' calculated surface energies exceed their liquids' measured surface tensions), and were 0.76 J/m² too high on average, most of all on nitrides, SiC and diamond, and their differences were worse than predicting none (1.04 against 0.54 J/m²). The dipole is unchecked. Where two metals' barriers were calculated to differ by 0.65 eV or more, the measured difference was typically a third of that, so a ranking of metals is the calculation's, and may not hold in real contacts. The 25 electron barriers that were calculated at 0.6 eV or less, with 1.5 eV or more for holes, were 0.5 eV too low on average. About a fifth of the library was added after this comparison: most of its magnets, ordered alloys and semimetals, every crystal of over 24 atoms, and those with Pr, Nd or a noble gas. Eleven electron barriers with those metals, seven of them Cr's, were then 0.77 eV off, or 0.43 without Cr on BN, which was 2.2 eV too low. Three more were stopped unfinished.", "properties": {"electron barrier": {"bar": "missed, with an error in a change of substrate of 0.63 eV, against a bar of 0.40 and 1.31 for predicting no change", "least_change_taken_as_resolved": "0.65 eV"}, "hole barrier": {"bar": "missed, with an error in a change of substrate of 0.80 eV, against a bar of 0.40 and 1.71 for predicting no change", "least_change_taken_as_resolved": "0.8 eV"}}, "failed": {"a barrier's change between two metals on one substrate": "an error of 0.44 eV, against a bar of 0.40 and 0.38 for predicting no change", "work of separation": "an error in a change of 1.04 J/m², against a bar of 0.45 and 0.54 for predicting no change"}}, "known_limit": "Against measurements of liquid metals on crystals with a gap, this method's works of separation did worse than predicting no change. They are those of ideal, clean faces, and can be many times the measured ones, above all on diamond, SiC and nitrides. Where our DFT code holds a lanthanide's 4f shell in the core, it uses pslibrary's PAW files with an added f projector. That projector was set by agreement with VASP, so a repeat in VASP isn't wholly independent. Our DFT code often warns that a k-mesh, which is shifted off Γ, lacks the crystal's symmetry. For 107 bulk crystals with that warning, the HSE06 gaps were within 0.1 eV of VASP's. Its effect on the slabs is untested.", "warnings": ["The 4f electrons of Tb are held in the core, as for a trivalent atom, by pslibrary's PAW files with an added f projector that was set by agreement with VASP.", "Nothing tests how far the two crystals would react in time, or whether this interface could be grown. Other faces, endings or oxygen contents can give very different values."], "caution": "Some of these results are doubtful; see the notes after them.", "substrate": {"formula": "Ca4P2O", "space_group": "I4/mmm", "lattice_lengths_A": [4.483, 4.483, 15.008], "face": "(001)", "cells_in_the_ending": 1, "outer_planes_before_relaxing": "Ca, P at 0.6 Å, Ca₂O at 2.6 Å", "on_the_relaxed_bare_face": "each element's outermost atom lies at a depth of 0.0 Å for Ca, 0.4 Å for P and 2.5 Å for O", "hse06_gap_eV": 2.04, "r2scan_rvv10_gap_without_spin_orbit_coupling_eV": 1.58, "spin_orbit_coupling_included": false, "bare_ionisation_energy_eV": 3.95, "bare_electron_affinity_eV": 1.91}, "film": {"formula": "TbZn", "space_group": "Pm-3m", "lattice_lengths_A": [3.546, 3.546, 3.546], "face": "(100)", "cells_in_the_ending": 1, "outer_planes_before_relaxing": "Zn, Tb at 1.8 Å", "on_the_relaxed_bare_face": "each element's outermost atom lies at a depth of 0.0 Å for Zn and 1.4 Å for Tb", "note": "The lattice lengths are the unstrained crystal's, and the bare levels the strained film's.", "bare_work_function_eV": 4.21}, "fit": "8 cells of TbZn(100) on 5 of Ca₄P₂O(001), with [01-1] along [2-10], in 100.5 Å² and 169 atoms; the film is strained by −0.1% and −0.1% in the plane and +0.1% along its normal", "values": {"electron_barrier_eV": 0.76, "hole_barrier_eV": 1.28, "work_of_separation_J_per_m2": 1.3, "shortest_distance_across_A": 2.35, "interface_dipole_eV": 1.54}, "standard_errors": {}, "definitions": {"electron_barrier_eV": "The substrate's conduction edge less the Fermi level.", "hole_barrier_eV": "The Fermi level less the substrate's valence edge.", "work_of_separation_J_per_m2": "The energy to part the interface into two relaxed slabs, with the film still strained.", "shortest_distance_across_A": "The shortest distance between an atom of the substrate and one of the film.", "interface_dipole_eV": "How far joining raises the film's levels against the substrate's, from where a common vacuum level puts them."}, "search": ["the learned potential PET-MAD, with D3's dispersion, relaxed 32 placings of 2 pairs of endings, and has a work of separation of 1.36 J/m² for this one", "Ca₄P₂O ends, before relaxing and in one cell of its face, in Ca, P at 0.6 Å, Ca₂O at 2.6 Å", "TbZn ends, before relaxing and in one cell of its face, in Zn, Tb at 1.8 Å", "the potential has no spin, and was given Y in place of Tb"], "other_endings": ["in the same DFT with TbZn ending in Tb, Zn at 1.8 Å, which ranks 0.28 J/m² behind: electron barrier 0.01 eV, hole barrier 2.03 eV, dipole +1.21 eV and work of separation 1.04 J/m², with a bare work function of 3.13 eV for TbZn and Tb–P nearest across (its joined cell's furthest atom, of Tb, moved 0.87 Å; less sure, for charge in r²SCAN's own bands)"], "bonding": "shortest distance across 2.35 Å (Zn–P, the film's atom first); contacts within 1.17 times their covalent radii and 0.7 Å of both atoms' shortest: Zn–P 5.0 per nm² at 2.35–2.39 Å, Zn–Ca 5.0 per nm² at 2.76–3.22 Å", "structure": {"cell_A": [[4.483, 8.966, 0.0], [-8.966, 4.483, 0.0], [0.0, 0.0, 48.0]], "symbols": "Ca P Ca Ca O P Ca Ca P Ca Ca O P Ca Ca P Ca Ca O P Ca Ca P Ca Ca O P Ca Ca P Ca Ca O P Ca Ca P Ca Ca O P Ca Ca P Ca Ca O P Ca Ca P Ca Ca O P Ca Ca P Ca Ca O P Ca Ca P Ca Ca O P Ca Ca P Ca Ca O P Ca Ca P Ca Ca O P Ca Ca P Ca Ca O P Ca Ca P Ca Ca O P Ca Ca P Ca Ca O P Ca Tb Zn Tb Zn Tb Zn Tb Zn Tb Zn Tb Zn Tb Zn Tb Zn Tb Zn Tb Zn Tb Zn Tb Zn Tb Zn Tb Zn Tb Zn Tb Zn Tb Zn Tb Zn Tb Zn Tb Zn Tb Zn Tb Zn Tb Zn Tb Zn Tb Zn Tb Zn Tb Zn Tb Zn Tb Zn Tb Zn Tb Zn Tb Zn", "substrate_atoms": 105, "positions_from_the_learned_potential_A": [[-4.48, 4.49, 6.68], [-2.25, 6.72, 7.13], [-2.24, 4.48, 9.19], [-4.49, 6.72, 9.2], [-4.48, 4.48, 9.15], [-2.24, 6.72, 11.25], [-0.0, 8.97, 11.81], [-2.24, 6.72, 14.11], [-4.48, 4.48, 14.67], [-4.48, 6.72, 16.71], [-2.24, 4.48, 16.71], [-2.24, 6.72, 16.71], [-4.48, 4.48, 18.76], [-2.24, 6.72, 19.32], [-4.48, 4.48, 21.62], [-2.24, 6.72, 22.18], [-2.23, 4.49, 24.21], [-4.48, 6.72, 24.21], [-4.47, 4.47, 24.18], [-2.24, 6.72, 26.24], [-0.03, 8.98, 26.95], [-4.48, 8.97, 6.68], [-2.25, 11.21, 7.13], [-2.24, 8.96, 9.19], [-4.49, 11.21, 9.2], [-4.48, 8.96, 9.15], [-2.24, 11.21, 11.25], [-4.48, 4.48, 11.81], [-2.24, 11.21, 14.11], [-4.48, 8.97, 14.67], [-4.48, 11.21, 16.71], [-2.24, 8.97, 16.71], [-2.24, 11.21, 16.71], [-4.48, 8.97, 18.76], [-2.24, 11.21, 19.32], [-4.48, 8.97, 21.62], [-2.24, 11.21, 22.18], [-2.25, 8.96, 24.22], [-4.49, 11.19, 24.17], [-4.49, 8.96, 24.21], [-2.27, 11.19, 26.16], [-4.44, 4.46, 26.95], [0.0, 0.01, 6.68], [-6.73, 6.72, 7.13], [-6.73, 4.48, 9.19], [-0.0, 2.24, 9.2], [4.48, 8.96, 9.15], [-6.72, 6.72, 11.25], [-4.48, 8.97, 11.81], [-6.72, 6.72, 14.11], [0.0, 0.0, 14.67], [0.0, 2.24, 16.71], [-6.72, 4.48, 16.71], [-6.72, 6.72, 16.71], [0.0, 0.0, 18.76], [-6.72, 6.72, 19.32], [-8.97, 4.48, 21.62], [-6.72, 6.72, 22.18], [-6.71, 4.48, 24.17], [0.0, 2.26, 24.18], [-4.48, 13.45, 24.21], [-6.7, 6.69, 26.15], [-4.52, 8.93, 26.93], [0.0, 4.49, 6.68], [2.24, 6.72, 7.13], [2.24, 4.48, 9.19], [-0.0, 6.72, 9.2], [-0.0, 4.48, 9.15], [2.24, 6.72, 11.25], [4.48, 8.97, 11.81], [2.24, 6.72, 14.11], [0.0, 4.48, 14.67], [0.0, 6.72, 16.71], [-6.72, 8.97, 16.71], [2.24, 6.72, 16.71], [0.0, 4.48, 18.76], [2.24, 6.72, 19.32], [0.0, 4.48, 21.62], [2.24, 6.72, 22.18], [-6.72, 8.97, 24.2], [-0.01, 6.73, 24.21], [0.01, 4.49, 24.18], [2.22, 6.76, 26.15], [-8.95, 4.48, 26.68], [0.0, 8.97, 6.68], [-2.25, 2.24, 7.13], [2.24, 8.96, 9.19], [-0.0, 11.21, 9.2], [-0.0, 8.96, 9.15], [-2.24, 2.24, 11.25], [-0.0, 4.48, 11.81], [-2.24, 2.24, 14.11], [0.0, 8.97, 14.67], [-4.48, 2.24, 16.71], [2.24, 8.97, 16.71], [-2.24, 2.24, 16.71], [0.0, 8.97, 18.76], [-2.24, 2.24, 19.32], [0.0, 8.97, 21.62], [-2.24, 2.24, 22.18], [2.23, 8.97, 24.18], [-0.0, 11.2, 24.21], [-0.01, 8.97, 24.19], [-2.2, 2.27, 26.16], [0.02, 4.52, 26.95], [1.11, 2.23, 41.32], [-5.62, 5.6, 39.68], [1.11, 2.24, 37.84], [-5.62, 5.6, 36.07], [1.11, 2.24, 34.3], [-5.59, 5.64, 32.75], [0.59, 2.52, 30.71], [-6.62, 6.41, 28.48], [3.35, 6.71, 41.32], [-3.38, 10.08, 39.68], [3.35, 6.72, 37.84], [-3.38, 10.08, 36.07], [3.35, 6.72, 34.3], [-3.34, 10.06, 32.76], [-5.06, 10.93, 30.7], [-2.58, 11.07, 28.5], [-2.26, 12.32, 41.32], [-0.01, 11.2, 39.68], [-2.25, 12.32, 37.84], [-0.01, 11.2, 36.07], [-2.25, 12.33, 34.3], [-4.49, 2.25, 32.42], [-6.45, 3.9, 30.7], [-0.01, 11.21, 29.3], [-3.38, 4.47, 41.32], [-1.13, 3.36, 39.68], [-3.38, 4.48, 37.84], [-1.13, 3.36, 36.07], [-3.38, 4.48, 34.3], [-1.18, 3.37, 32.75], [-2.93, 4.35, 30.66], [-1.89, 2.34, 28.5], [-4.5, 7.84, 41.32], [-2.26, 6.72, 39.68], [-4.5, 7.84, 37.84], [-2.25, 6.72, 36.07], [-4.5, 7.84, 34.3], [-2.25, 6.73, 32.58], [-4.63, 7.4, 30.65], [-2.23, 6.73, 28.65], [-1.14, 8.96, 41.32], [1.11, 7.84, 39.68], [-1.13, 8.96, 37.84], [1.11, 7.84, 36.07], [-1.13, 8.96, 34.3], [1.09, 7.81, 32.75], [-1.57, 9.1, 30.67], [2.14, 7.05, 28.49], [2.23, 10.08, 41.32], [4.47, 8.96, 39.68], [2.23, 10.08, 37.84], [4.47, 8.96, 36.07], [2.23, 10.08, 34.3], [-0.01, 0.0, 32.42], [1.95, 9.56, 30.72], [-0.02, 0.01, 29.46], [-0.01, 5.59, 41.32], [2.23, 4.48, 39.68], [-0.01, 5.6, 37.84], [2.23, 4.48, 36.07], [-0.01, 5.6, 34.3], [2.24, 4.49, 32.41], [0.14, 6.05, 30.66], [2.24, 4.49, 29.31]], "relaxed_positions_A": [[-4.48, 4.49, 6.68], [-2.25, 6.72, 7.13], [-2.24, 4.48, 9.19], [-4.49, 6.72, 9.2], [-4.48, 4.48, 9.15], [-2.24, 6.72, 11.25], [0.0, 8.97, 11.81], [-2.24, 6.72, 14.11], [-4.48, 4.48, 14.67], [-4.48, 6.72, 16.71], [-2.24, 4.48, 16.71], [-2.24, 6.72, 16.71], [-4.48, 4.48, 18.76], [-2.24, 6.72, 19.32], [-4.48, 4.48, 21.62], [-2.24, 6.72, 22.18], [-2.23, 4.49, 24.21], [-4.48, 6.72, 24.21], [-4.47, 4.48, 24.13], [-2.24, 6.72, 26.29], [-0.03, 8.98, 27.0], [-4.48, 8.97, 6.68], [-2.25, 11.21, 7.13], [-2.24, 8.96, 9.19], [-4.49, 11.21, 9.2], [-4.48, 8.96, 9.15], [-2.24, 11.21, 11.25], [-4.48, 4.48, 11.81], [-2.24, 11.21, 14.11], [-4.48, 8.97, 14.67], [-4.48, 11.21, 16.71], [-2.24, 8.97, 16.71], [-2.24, 11.21, 16.71], [-4.48, 8.97, 18.76], [-2.24, 11.21, 19.32], [-4.48, 8.97, 21.62], [-2.24, 11.21, 22.18], [-2.25, 8.96, 24.21], [-4.5, 11.19, 24.16], [-4.49, 8.96, 24.15], [-2.29, 11.18, 26.17], [-4.45, 4.47, 27.0], [0.0, 0.01, 6.68], [-6.73, 6.72, 7.13], [-6.73, 4.48, 9.19], [-0.0, 2.24, 9.2], [4.48, 8.96, 9.15], [-6.72, 6.72, 11.25], [-4.48, 8.97, 11.81], [-6.72, 6.72, 14.11], [0.0, 0.0, 14.67], [0.0, 2.24, 16.71], [-6.72, 4.48, 16.71], [-6.72, 6.72, 16.71], [0.0, 0.0, 18.76], [-6.72, 6.72, 19.32], [-8.97, 4.48, 21.62], [-6.72, 6.72, 22.18], [-6.71, 4.47, 24.16], [0.01, 2.26, 24.16], [-4.48, 13.45, 24.18], [-6.69, 6.68, 26.17], [-4.5, 8.93, 26.99], [0.0, 4.49, 6.68], [2.24, 6.72, 7.13], [2.24, 4.48, 9.19], [-0.0, 6.72, 9.2], [-0.0, 4.48, 9.15], [2.24, 6.72, 11.25], [4.48, 8.97, 11.81], [2.24, 6.72, 14.11], [0.0, 4.48, 14.67], [0.0, 6.72, 16.71], [-6.72, 8.97, 16.71], [2.24, 6.72, 16.71], [0.0, 4.48, 18.76], [2.24, 6.72, 19.32], [0.0, 4.48, 21.62], [2.24, 6.72, 22.18], [-6.73, 8.97, 24.22], [-0.0, 6.73, 24.21], [0.01, 4.49, 24.13], [2.21, 6.77, 26.17], [-8.96, 4.48, 26.66], [0.0, 8.97, 6.68], [-2.25, 2.24, 7.13], [2.24, 8.96, 9.19], [-0.0, 11.21, 9.2], [-0.0, 8.96, 9.15], [-2.24, 2.24, 11.25], [0.0, 4.48, 11.81], [-2.24, 2.24, 14.11], [0.0, 8.97, 14.67], [-4.48, 2.24, 16.71], [2.24, 8.97, 16.71], [-2.24, 2.24, 16.71], [0.0, 8.97, 18.76], [-2.24, 2.24, 19.32], [0.0, 8.97, 21.62], [-2.24, 2.24, 22.18], [2.23, 8.98, 24.17], [0.0, 11.21, 24.22], [-0.01, 8.97, 24.14], [-2.19, 2.27, 26.17], [0.01, 4.51, 27.0], [1.11, 2.23, 41.39], [-5.61, 5.6, 39.75], [1.11, 2.24, 37.91], [-5.61, 5.6, 36.14], [1.11, 2.24, 34.37], [-5.58, 5.65, 32.82], [0.55, 2.52, 30.76], [-6.73, 6.41, 28.5], [3.35, 6.72, 41.39], [-3.37, 10.08, 39.75], [3.36, 6.72, 37.91], [-3.37, 10.08, 36.14], [3.36, 6.72, 34.37], [-3.33, 10.06, 32.82], [-5.03, 10.93, 30.75], [-2.57, 11.19, 28.51], [-2.25, 12.32, 41.39], [-0.01, 11.2, 39.75], [-2.25, 12.33, 37.91], [-0.01, 11.21, 36.14], [-2.25, 12.33, 34.37], [-4.49, 2.25, 32.47], [-6.45, 3.94, 30.75], [-0.0, 11.21, 29.32], [-3.37, 4.47, 41.39], [-1.13, 3.36, 39.75], [-3.37, 4.48, 37.91], [-1.13, 3.36, 36.14], [-3.37, 4.48, 34.37], [-1.18, 3.38, 32.82], [-2.94, 4.33, 30.71], [-1.92, 2.24, 28.51], [-4.49, 7.84, 41.39], [-2.25, 6.72, 39.75], [-4.49, 7.84, 37.91], [-2.25, 6.72, 36.14], [-4.49, 7.84, 34.37], [-2.25, 6.72, 32.68], [-4.64, 7.42, 30.71], [-2.24, 6.73, 28.69], [-1.13, 8.96, 41.39], [1.11, 7.84, 39.75], [-1.13, 8.96, 37.91], [1.11, 7.84, 36.14], [-1.13, 8.96, 34.37], [1.09, 7.8, 32.82], [-1.55, 9.12, 30.71], [2.23, 7.05, 28.51], [2.23, 10.08, 41.39], [4.48, 8.96, 39.75], [2.23, 10.08, 37.91], [4.48, 8.96, 36.14], [2.23, 10.08, 34.37], [-0.01, 0.0, 32.5], [1.96, 9.51, 30.76], [-0.01, 0.01, 29.42], [-0.01, 5.6, 41.39], [2.23, 4.48, 39.75], [-0.01, 5.6, 37.91], [2.23, 4.48, 36.14], [-0.01, 5.6, 34.37], [2.24, 4.49, 32.47], [0.15, 6.04, 30.71], [2.24, 4.49, 29.32]], "largest_force_eV_per_A": 0.015}, "notes_on_the_results": {"warnings": ["The joined cell has rearranged, moving an atom of Zn in TbZn by 1.5 Å, and another search could end elsewhere."]}, "run_times": ["structure search with the learned potential PET-MAD and D3 (169 atoms): 297 s on 16 vCPUs (AMD EPYC).", "r²SCAN+rVV10 potentials and edges of a bulk crystal in our DFT code (7 atoms): 5 s on 16 vCPUs (AMD EPYC).", "HSE06 band edges of a bulk crystal in our DFT code (7 atoms): 6 s on 16 vCPUs (AMD EPYC).", "r²SCAN+rVV10 relaxation of a slab in our DFT code (169 atoms): 8,741 s on 16 vCPUs (Intel Xeon).", "r²SCAN+rVV10 single point of a slab in our DFT code (169 atoms): 1,616 s on 60 vCPUs (AMD EPYC).", "r²SCAN+rVV10 relaxation of a slab in our DFT code, 3 runs (64 to 169 atoms): 85 to 482 s each on 16 vCPUs (Intel Xeon).", "r²SCAN+rVV10 single point of a slab in our DFT code, 2 runs (64 to 105 atoms): 108 to 273 s each on 16 vCPUs (Intel Xeon).", "r²SCAN+rVV10 relaxation of a slab in our DFT code (64 atoms): 278 s on 16 vCPUs (Intel Xeon).", "r²SCAN+rVV10 single point of a slab in our DFT code (64 atoms): 517 s on 16 vCPUs (Intel Xeon).", "r²SCAN+rVV10 single point of a slab in our DFT code (169 atoms): 236 s on 60 vCPUs (Intel Xeon)."]}